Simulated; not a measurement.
{"material": "Cmce LaOS(110) on P-3m1 GeSb₄Te₇(0001)", "family": "junctions of semiconductors and insulators", "design": {"substrate": "GeSb4Te7", "film": "LaOS", "fit": 1}, "method": "Our DFT code. r²SCAN+rVV10 with PAW at 480 eV and a dipole correction, on two stoichiometric slabs that meet at one interface, in vacuum. A metal's slab is about 12 Å thick, and another's about 18 to 22 Å, or less in the densest crystals. The learned potential PET-MAD, with D3, thins the strained film, relaxes each slab's far face, and searches the placings of a few stored endings. It moves a magnetic metal, and some other magnets, only as a whole, and those thin as a usual metal does. For up to three pairs of endings, DFT then relaxes up to 6 Å on each side of the interface, with the rest of the film rigid, and the same atoms of each slab alone. The values are those of the pair with the highest work of separation less the cost of its two cuts, which is the potential's less what the bare slabs gain in DFT. Band edges are the unstrained bulk crystals' in HSE06, plus spin–orbit shifts from r²SCAN in VASP where an element is as heavy as Cu (in a magnet, only with Se, Br, Te or I). They are lined up by the atoms' potentials in each slab's middle, and followed to the interface along any field there. Where a metal's carriers enter r²SCAN's own bands, they are read just behind the relaxed atoms. The crystals were relaxed once beforehand in VASP's r²SCAN+rVV10, and PET-MAD ranked their faces.", "check_against_measurements": {"summary": "The valence offsets were compared with published measurements on 103 pairs, whatever face was measured, and the conduction offsets on 40, many of them derived from measured gaps. They were 0.91 and 0.93 eV off (root mean square). Half of the valence offsets were within 0.38 eV, but 19 missed by over 1 eV, and the worst by 3.9 eV. Sorted afterwards, those with a face that is said to be made neutral by a partly filled plane, or with a warning of a field, did no better than predicting no change, and those with a gap of over 6 eV were about 1.2 eV off. The work and the dipole are unchecked. About a fifth of the library was added after this comparison: most of its magnets, ordered alloys and semimetals, every crystal of over 24 atoms, and those with Pr, Nd or a noble gas.", "properties": {"valence offset": {"bar": "missed, with a mean error in a change of 0.92 eV, against a bar of 0.35 and 1.76 for predicting no change", "least_change_taken_as_resolved": "0.95 eV"}, "conduction offset": {"bar": "missed, with a mean error in a change of 0.70 eV, against a bar of 0.35 and 1.42 for predicting no change", "least_change_taken_as_resolved": "0.95 eV"}}}, "known_limit": "Our DFT code often warns that a k-mesh, which is shifted off Γ, lacks the crystal's symmetry. For 107 bulk crystals with that warning, the HSE06 gaps were within 0.1 eV of VASP's. Its effect on the slabs is untested.", "no_result": "The band edges of bulk GeSb₄Te₇ couldn't be calculated, so no DFT was run on the interface. The electrons did not reach self-consistency.", "run_times": ["r²SCAN+rVV10 potentials and edges of a bulk crystal in our DFT code, 2 runs (12 atoms): 8 to 17 s each on 16 vCPUs (AMD EPYC).", "HSE06 band edges of a bulk crystal in our DFT code, 2 runs (12 atoms): 12 to 36 s each on 16 vCPUs (AMD EPYC).", "structure search with the learned potential PET-MAD and D3 (222 atoms): 356 s on 16 vCPUs (AMD EPYC)."]}